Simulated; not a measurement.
{"material": "P2₁/c PrCuS₂(001) on P2₁/c La₂SiO₅(10-1)", "family": "junctions of semiconductors and insulators", "design": {"substrate": "La2SiO5", "film": "PrCuS2", "fit": 1}, "method": "One abrupt interface between two stoichiometric slabs in vacuum, at 0 K, with the film strained to the substrate. Indices are on the axes of each space group's standard setting. Each crystal was relaxed beforehand in r²SCAN+rVV10 in VASP. The learned potential PET-MAD ranked its faces and endings, and with D3 chose the arrangement, and but for magnetic metals and some other magnets set the film's thinning and inner displacements and each slab's far face, which DFT holds as they are. r²SCAN+rVV10 in our DFT code (PAW, 480 eV, dipole correction) relaxed up to 6 Å on each side of the interface, and the same atoms of each slab alone, for up to three pairs of endings. The values are those of the pair with the highest work of separation less the cost of its two cuts, which is the potential's less what the bare slabs gain in DFT. Band edges are those of the unstrained bulk crystals in HSE06, plus any spin–orbit shift from r²SCAN in VASP, lined up by the atoms' potentials in each slab's middle, and followed to the interface along any field there.", "check_against_measurements": {"summary": "The valence offsets were compared with published measurements on 103 pairs, whatever face was measured, and the conduction offsets on 40, many of them derived from measured gaps. They were 0.91 and 0.93 eV off (root mean square). Half of the valence offsets were within 0.38 eV, but 19 missed by over 1 eV, and the worst by 3.9 eV. Sorted afterwards, those with a face that is said to be made neutral by a partly filled plane, or with a warning of a field, did no better than predicting no change, and those with a gap of over 6 eV were about 1.2 eV off. The work and the dipole are unchecked. About a fifth of the library was added after this comparison: most of its magnets, ordered alloys and semimetals, every crystal of over 24 atoms, and those with Pr, Nd or a noble gas.", "properties": {"valence offset": {"bar": "missed, with a mean error in a change of 0.92 eV, against a bar of 0.35 and 1.76 for predicting no change", "least_change_taken_as_resolved": "0.95 eV"}, "conduction offset": {"bar": "missed, with a mean error in a change of 0.70 eV, against a bar of 0.35 and 1.42 for predicting no change", "least_change_taken_as_resolved": "0.95 eV"}}}, "warnings": ["The 4f electrons of Pr are held in the core, as for a trivalent atom, by pslibrary's PAW files with an added f projector that was set by agreement with VASP.", "Only those faces of La₂SiO₅ that have small cells were tried, so it may have one of lower energy.", "In real PrCuS₂, 4f levels can lie inside this gap, which may then be narrower, and neither code has them.", "Nothing tests how far the two crystals would react in time, or whether this interface could be grown. Other faces, endings or oxygen contents can give very different values."], "caution": "Some of these results are doubtful; see the notes after them.", "substrate": {"formula": "La2SiO5", "space_group": "P2_1/c", "lattice_lengths_A": [9.279, 7.502, 7.012], "face": "(10-1)", "cells_in_the_ending": 1, "outer_planes_before_relaxing": "O₂, O₃ at 0.4 Å, La₂Si at 1.0 Å, La₂Si at 1.3 Å", "on_the_relaxed_bare_face": "each element's outermost atom lies at a depth of 0.0 Å for O, 0.9 Å for La and 1.0 Å for Si", "hse06_gap_eV": 6.24, "r2scan_rvv10_gap_without_spin_orbit_coupling_eV": 5.07, "spin_orbit_coupling_included": true, "bare_ionisation_energy_eV": 6.96, "bare_electron_affinity_eV": 0.72}, "film": {"formula": "PrCuS2", "space_group": "P2_1/c", "lattice_lengths_A": [6.531, 7.22, 6.86], "face": "(001)", "cells_in_the_ending": 1, "outer_planes_before_relaxing": "S, Cu at 0.4 Å, PrS at 1.4 Å, PrS at 2.0 Å (the cut goes through a plane of S₂, and leaves it partly filled, with S)", "on_the_relaxed_bare_face": "each element's outermost atom lies at a depth of 0.0 Å for S, 1.3 Å for Pr and 1.3 Å for Cu", "note": "The lattice lengths are the unstrained crystal's, and the bare levels the strained film's.", "hse06_gap_eV": 2.06, "r2scan_rvv10_gap_without_spin_orbit_coupling_eV": 1.37, "spin_orbit_coupling_included": true, "bare_ionisation_energy_eV": 5.72, "bare_electron_affinity_eV": 3.67}, "fit": "3 cells of PrCuS₂(001) on 2 of La₂SiO₅(10-1), with [010] along [010], in 145.3 Å² and 360 atoms; the film is strained by +3.9% and −1.2% in the plane and −1.0% along its normal", "values": {"valence_offset_eV": 2.33, "conduction_offset_eV": -1.85, "work_of_separation_J_per_m2": 0.82, "shortest_distance_across_A": 2.37, "interface_dipole_eV": 1.09, "alignment": "straddling (type I), with the lower conduction edge in PrCuS₂ and the higher valence edge in PrCuS₂"}, "standard_errors": {}, "definitions": {"valence_offset_eV": "The film's valence edge less the substrate's.", "conduction_offset_eV": "The film's conduction edge less the substrate's.", "work_of_separation_J_per_m2": "The energy to part the interface into two relaxed slabs, with the film still strained.", "shortest_distance_across_A": "The shortest distance between an atom of the substrate and one of the film.", "interface_dipole_eV": "How far joining raises the film's levels against the substrate's, from where a common vacuum level puts them."}, "search": ["the learned potential PET-MAD, with D3's dispersion, relaxed 32 placings, and has a work of separation of 0.85 J/m² for this one", "La₂SiO₅ ends, before relaxing and in one cell of its face, in O₂, O₃ at 0.4 Å, La₂Si at 1.0 Å, La₂Si at 1.3 Å", "PrCuS₂ ends, before relaxing and in one cell of its face, in S, Cu at 0.4 Å, PrS at 1.4 Å, PrS at 2.0 Å (the cut goes through a plane of S₂, and leaves it partly filled, with S)", "the potential has no spin, and was given La in place of Pr"], "other_endings": [], "bonding": "shortest distance across 2.37 Å (Pr–O, the film's atom first); contacts within 1.17 times their covalent radii and 0.7 Å of both atoms' shortest: Pr–O 4.1 per nm² at 2.37–2.64 Å, S–La 6.2 per nm² at 2.87–3.51 Å, Pr–Si 0.7 per nm² at 3.22 Å, Cu–La 0.7 per nm² at 3.34 Å", "structure": {"cell_A": [[7.502, 0.0, 0.0], [0.0, 19.363, 0.0], [0.0, 0.0, 56.0]], "symbols": "O O O O O La La Si Si La La O O O O O O O O O O La La Si Si La La O O O O O O O O O O La La Si Si La La O O O O O O O O O O La La Si Si La La O O O O O O O O O O La La Si Si La La O O O O O O O O O O La La Si Si La La O O O O O O O O O O La La Si Si La La O O O O O O O O O O La La Si Si La La O O O O O O O O O O La La Si Si La La O O O O O O O O O O La La Si Si La La O O O O O O O O O O La La Si Si La La O O O O O O O O O O La La Si Si La La O O O O O S Cu Pr S S Pr Cu S S Cu Pr S S Pr Cu S S Cu Pr S S Pr Cu S S Cu Pr S S Pr Cu S S Cu Pr S S Pr Cu S S Cu Pr S S Pr Cu S S Cu Pr S S Pr Cu S S Cu Pr S S Pr Cu S S Cu Pr S S Pr Cu S S Cu Pr S S Pr Cu S S Cu Pr S S Pr Cu S S Cu Pr S S Pr Cu S S Cu Pr S S Pr Cu S S Cu Pr S S Pr Cu S S Cu Pr S S Pr Cu S S Cu Pr S S Pr Cu S S Cu Pr S S Pr Cu S S Cu Pr S S Pr Cu S S Cu Pr S S Pr Cu S S Cu Pr S S Pr Cu S S Cu Pr S S Pr Cu S", "substrate_atoms": 192, "positions_from_the_learned_potential_A": [[0.63, 5.78, 6.64], [3.93, 2.33, 6.92], [2.77, 9.48, 7.07], [5.67, 4.46, 7.19], [6.58, 9.47, 7.3], [2.7, 4.43, 7.48], [0.91, 8.07, 7.56], [6.99, 5.23, 7.68], [3.11, 1.22, 7.78], [4.74, 8.19, 7.98], [6.19, 2.09, 7.96], [2.89, 6.65, 8.26], [1.83, 2.0, 8.38], [6.57, 6.59, 8.53], [0.35, 4.16, 8.59], [4.26, 0.77, 8.9], [3.22, 4.27, 9.76], [7.19, 0.87, 10.06], [0.99, 8.15, 10.06], [5.61, 2.99, 10.23], [4.7, 7.98, 10.32], [1.1, 2.95, 10.58], [2.81, 6.58, 10.71], [4.33, 3.73, 10.86], [0.56, 9.49, 10.93], [6.57, 6.62, 11.07], [4.9, 0.58, 11.2], [0.97, 5.25, 11.47], [1.84, 0.55, 11.56], [4.74, 5.08, 11.69], [3.47, 2.67, 11.76], [6.97, 8.92, 12.02], [0.53, 2.81, 12.95], [4.03, 9.06, 13.21], [2.76, 6.65, 13.28], [5.65, 1.49, 13.42], [6.55, 6.49, 13.5], [2.6, 1.5, 13.79], [0.94, 5.1, 13.9], [6.92, 2.26, 14.03], [3.17, 8.0, 14.12], [4.69, 5.16, 14.25], [6.35, 8.77, 14.37], [2.8, 3.77, 14.66], [1.89, 8.77, 14.74], [6.51, 3.61, 14.87], [0.28, 1.21, 14.94], [4.28, 7.45, 15.2], [3.22, 1.35, 16.14], [7.22, 7.59, 16.4], [0.99, 5.19, 16.47], [5.61, 0.03, 16.6], [4.7, 5.03, 16.69], [1.15, 0.03, 16.97], [2.82, 3.64, 17.09], [4.34, 0.79, 17.22], [0.58, 6.54, 17.31], [6.57, 3.7, 17.44], [4.91, 7.3, 17.55], [0.95, 2.31, 17.84], [1.86, 7.31, 17.92], [4.74, 2.14, 18.06], [3.47, 9.42, 18.13], [6.97, 5.98, 18.39], [0.53, 9.56, 19.32], [3.88, 6.11, 19.57], [2.81, 3.63, 19.62], [5.67, 8.21, 19.79], [6.56, 3.59, 19.93], [2.58, 8.25, 20.14], [0.95, 2.21, 20.32], [6.93, 9.01, 20.41], [3.03, 5.02, 20.48], [4.68, 2.21, 20.61], [6.34, 5.84, 20.7], [2.76, 0.79, 21.11], [1.57, 5.49, 20.99], [6.58, 0.67, 21.29], [0.24, 7.97, 21.37], [4.21, 4.54, 21.54], [3.17, 7.33, 22.19], [7.12, 4.34, 24.37], [0.98, 2.38, 23.03], [5.62, 6.52, 23.04], [4.73, 2.17, 22.91], [1.24, 6.85, 23.52], [2.89, 0.61, 23.44], [4.38, 7.56, 23.27], [1.03, 3.54, 24.19], [6.63, 0.72, 23.79], [4.61, 4.38, 23.88], [1.26, 9.09, 24.06], [2.23, 4.59, 23.92], [4.82, 9.09, 23.08], [3.52, 7.21, 24.63], [1.27, 2.77, 25.63], [0.63, 15.47, 6.64], [3.93, 12.01, 6.92], [2.77, 19.16, 7.07], [5.67, 14.14, 7.19], [6.58, 19.15, 7.3], [2.7, 14.11, 7.48], [0.91, 17.75, 7.56], [6.99, 14.91, 7.68], [3.11, 10.9, 7.78], [4.74, 17.87, 7.98], [6.19, 11.77, 7.96], [2.89, 16.33, 8.26], [1.83, 11.68, 8.38], [6.57, 16.27, 8.53], [0.35, 13.84, 8.59], [4.26, 10.45, 8.9], [3.22, 13.95, 9.76], [7.19, 10.56, 10.06], [0.99, 17.84, 10.06], [5.61, 12.68, 10.23], [4.7, 17.66, 10.32], [1.1, 12.64, 10.58], [2.81, 16.26, 10.71], [4.33, 13.41, 10.86], [0.56, 19.17, 10.93], [6.57, 16.3, 11.07], [4.9, 10.26, 11.2], [0.97, 14.93, 11.47], [1.84, 10.23, 11.56], [4.74, 14.76, 11.69], [3.47, 12.35, 11.76], [6.97, 18.6, 12.02], [0.53, 12.5, 12.95], [4.03, 18.74, 13.21], [2.76, 16.34, 13.28], [5.65, 11.17, 13.42], [6.55, 16.17, 13.5], [2.6, 11.18, 13.79], [0.94, 14.78, 13.9], [6.92, 11.94, 14.03], [3.17, 17.69, 14.12], [4.69, 14.84, 14.25], [6.35, 18.45, 14.37], [2.8, 13.45, 14.66], [1.89, 18.45, 14.74], [6.51, 13.29, 14.87], [0.28, 10.89, 14.94], [4.28, 17.13, 15.2], [3.22, 11.03, 16.14], [7.22, 17.27, 16.4], [0.99, 14.87, 16.47], [5.61, 9.71, 16.6], [4.7, 14.71, 16.69], [1.15, 9.71, 16.97], [2.82, 13.32, 17.09], [4.34, 10.48, 17.22], [0.58, 16.22, 17.31], [6.57, 13.38, 17.44], [4.91, 16.98, 17.55], [0.95, 11.99, 17.84], [1.86, 16.99, 17.92], [4.74, 11.83, 18.06], [3.47, 19.1, 18.13], [6.97, 15.67, 18.39], [0.53, 19.24, 19.32], [4.05, 15.8, 19.6], [2.81, 13.4, 19.66], [5.64, 17.97, 19.8], [6.58, 13.24, 19.88], [2.6, 17.89, 20.17], [0.98, 11.86, 20.27], [6.94, 18.69, 20.41], [3.2, 14.74, 20.53], [4.72, 11.93, 20.64], [6.38, 15.49, 20.75], [2.85, 10.47, 21.11], [1.9, 15.49, 21.11], [6.57, 10.42, 21.16], [0.28, 17.59, 21.28], [4.31, 14.19, 21.6], [3.2, 17.63, 22.53], [7.35, 14.3, 22.83], [1.16, 11.98, 22.76], [5.57, 16.34, 22.93], [4.84, 11.91, 23.06], [1.15, 16.5, 23.36], [2.99, 10.57, 23.51], [4.37, 17.16, 23.61], [0.69, 13.21, 23.74], [6.76, 10.36, 23.61], [5.14, 14.03, 23.97], [0.98, 18.74, 23.98], [1.97, 13.91, 24.45], [4.84, 18.61, 24.18], [3.56, 16.17, 24.65], [7.07, 12.51, 24.7], [1.56, 0.84, 49.36], [2.07, 2.48, 47.86], [6.75, 1.53, 47.99], [0.26, 17.05, 47.73], [4.21, 3.14, 47.61], [2.68, 18.52, 47.41], [5.76, 17.18, 46.32], [5.2, 0.04, 46.17], [1.15, 1.18, 45.94], [0.66, 3.44, 45.55], [3.61, 2.03, 44.66], [2.33, 17.55, 44.43], [6.06, 16.42, 44.11], [7.3, 19.01, 43.94], [4.38, 17.63, 43.0], [4.9, 0.49, 42.61], [1.49, 1.65, 42.59], [2.01, 16.77, 42.21], [6.58, 2.48, 41.27], [0.34, 18.0, 41.09], [4.07, 16.88, 40.76], [2.83, 0.13, 40.58], [5.75, 18.1, 39.64], [5.27, 0.96, 39.25], [1.12, 2.11, 39.23], [0.64, 17.24, 38.84], [3.56, 2.94, 37.9], [2.32, 18.47, 37.73], [6.06, 17.35, 37.4], [7.32, 0.59, 37.21], [4.38, 18.57, 36.28], [4.9, 1.42, 35.89], [1.49, 2.59, 35.87], [2.01, 17.71, 35.48], [6.58, 16.33, 34.54], [0.34, 18.93, 34.36], [4.07, 17.81, 34.03], [2.83, 1.07, 33.85], [5.75, 19.04, 32.91], [5.27, 1.89, 32.53], [1.12, 3.05, 32.51], [0.64, 18.18, 32.12], [3.52, 16.72, 31.07], [2.31, 0.02, 31.02], [6.05, 18.22, 30.76], [7.3, 1.53, 30.52], [4.37, 0.13, 29.68], [4.94, 2.38, 29.14], [1.44, 16.34, 28.96], [1.93, 18.56, 28.85], [6.42, 17.34, 27.92], [0.29, 0.44, 27.69], [3.88, 18.61, 27.51], [2.73, 1.89, 27.3], [5.59, 0.86, 27.48], [5.03, 2.17, 25.73], [1.56, 13.75, 49.36], [2.07, 15.39, 47.86], [6.75, 14.44, 47.99], [0.26, 10.59, 47.73], [4.21, 16.04, 47.61], [2.68, 12.06, 47.41], [5.76, 10.73, 46.32], [5.2, 12.95, 46.17], [1.15, 14.09, 45.94], [0.66, 16.34, 45.55], [3.61, 14.93, 44.66], [2.33, 11.1, 44.43], [6.06, 9.97, 44.11], [7.3, 12.56, 43.94], [4.38, 11.18, 43.0], [4.9, 13.4, 42.61], [1.49, 14.56, 42.59], [2.01, 10.32, 42.21], [6.58, 15.39, 41.27], [0.34, 11.54, 41.09], [4.07, 10.42, 40.76], [2.83, 13.04, 40.58], [5.75, 11.65, 39.64], [5.27, 13.87, 39.25], [1.12, 15.02, 39.23], [0.64, 10.78, 38.84], [3.56, 15.84, 37.9], [2.32, 12.02, 37.73], [6.06, 10.89, 37.4], [7.32, 13.5, 37.21], [4.38, 12.11, 36.28], [4.9, 14.33, 35.89], [1.49, 15.49, 35.87], [2.01, 11.26, 35.48], [6.58, 9.87, 34.54], [0.34, 12.48, 34.36], [4.07, 11.36, 34.03], [2.83, 13.98, 33.85], [5.75, 12.59, 32.91], [5.27, 14.8, 32.53], [1.12, 15.96, 32.51], [0.64, 11.72, 32.12], [3.54, 10.22, 31.09], [2.36, 12.88, 31.02], [5.97, 11.8, 30.64], [7.31, 14.41, 30.47], [4.29, 12.96, 29.27], [4.86, 15.2, 28.97], [1.51, 9.7, 28.76], [1.77, 11.88, 29.11], [6.45, 10.93, 27.84], [0.52, 13.22, 27.85], [4.27, 12.6, 26.86], [2.46, 14.92, 26.6], [5.98, 14.2, 27.16], [7.08, 15.74, 25.79], [1.56, 7.29, 49.36], [2.07, 8.94, 47.86], [6.75, 7.99, 47.99], [0.26, 4.14, 47.73], [4.21, 9.59, 47.61], [2.68, 5.61, 47.41], [5.76, 4.27, 46.32], [5.2, 6.49, 46.17], [1.15, 7.64, 45.94], [0.66, 9.89, 45.55], [3.61, 8.48, 44.66], [2.33, 4.64, 44.43], [6.06, 3.51, 44.11], [7.3, 6.1, 43.94], [4.38, 4.72, 43.0], [4.9, 6.94, 42.61], [1.49, 8.1, 42.59], [2.01, 3.87, 42.21], [6.58, 8.94, 41.27], [0.34, 5.09, 41.09], [4.07, 3.97, 40.76], [2.83, 6.59, 40.58], [5.75, 5.19, 39.64], [5.27, 7.41, 39.25], [1.12, 8.57, 39.23], [0.64, 4.33, 38.84], [3.56, 9.39, 37.9], [2.32, 5.56, 37.73], [6.06, 4.44, 37.4], [7.32, 7.05, 37.21], [4.38, 5.66, 36.28], [4.9, 7.88, 35.89], [1.49, 9.04, 35.87], [2.01, 4.8, 35.48], [6.58, 3.42, 34.54], [0.34, 6.02, 34.36], [4.07, 4.9, 34.03], [2.83, 7.52, 33.85], [5.75, 6.13, 32.91], [5.27, 8.35, 32.53], [1.12, 9.51, 32.51], [0.64, 5.27, 32.12], [3.59, 3.91, 31.16], [2.28, 6.47, 30.95], [6.14, 5.31, 30.76], [7.33, 7.97, 30.54], [4.97, 6.39, 29.15], [4.95, 8.68, 29.12], [1.44, 3.5, 29.11], [1.73, 5.74, 28.89], [6.96, 3.89, 27.03], [0.85, 6.42, 26.95], [4.57, 5.51, 27.13], [3.25, 8.01, 26.86], [6.23, 7.03, 26.81], [5.77, 9.04, 25.94]], "relaxed_positions_A": [[0.63, 5.78, 6.64], [3.93, 2.33, 6.92], [2.77, 9.48, 7.07], [5.67, 4.46, 7.19], [6.58, 9.47, 7.3], [2.7, 4.43, 7.48], [0.91, 8.07, 7.56], [6.99, 5.23, 7.68], [3.11, 1.22, 7.78], [4.74, 8.19, 7.98], [6.19, 2.09, 7.96], [2.89, 6.65, 8.26], [1.83, 2.0, 8.38], [6.57, 6.59, 8.53], [0.35, 4.16, 8.59], [4.26, 0.77, 8.9], [3.22, 4.27, 9.76], [7.19, 0.87, 10.06], [0.99, 8.15, 10.06], [5.61, 2.99, 10.23], [4.7, 7.98, 10.32], [1.1, 2.95, 10.58], [2.81, 6.58, 10.71], [4.33, 3.73, 10.86], [0.56, 9.49, 10.93], [6.57, 6.62, 11.07], [4.9, 0.58, 11.2], [0.97, 5.25, 11.47], [1.84, 0.55, 11.56], [4.74, 5.08, 11.69], [3.47, 2.67, 11.76], [6.97, 8.92, 12.02], [0.53, 2.81, 12.95], [4.03, 9.06, 13.21], [2.76, 6.65, 13.28], [5.65, 1.49, 13.42], [6.55, 6.49, 13.5], [2.6, 1.5, 13.79], [0.94, 5.1, 13.9], [6.92, 2.26, 14.03], [3.17, 8.0, 14.12], [4.69, 5.16, 14.25], [6.35, 8.77, 14.37], [2.8, 3.77, 14.66], [1.89, 8.77, 14.74], [6.51, 3.61, 14.87], [0.28, 1.21, 14.94], [4.28, 7.45, 15.2], [3.22, 1.35, 16.14], [7.22, 7.59, 16.4], [0.99, 5.19, 16.47], [5.61, 0.03, 16.6], [4.7, 5.03, 16.69], [1.15, 0.03, 16.97], [2.82, 3.64, 17.09], [4.34, 0.79, 17.22], [0.58, 6.54, 17.31], [6.57, 3.7, 17.44], [4.91, 7.3, 17.55], [0.95, 2.31, 17.84], [1.86, 7.31, 17.92], [4.74, 2.14, 18.06], [3.47, 9.42, 18.13], [6.97, 5.98, 18.39], [0.53, 9.56, 19.32], [3.87, 6.12, 19.57], [2.79, 3.64, 19.62], [5.67, 8.21, 19.81], [6.56, 3.59, 19.93], [2.56, 8.24, 20.14], [0.95, 2.2, 20.32], [6.93, 9.02, 20.41], [3.03, 5.04, 20.49], [4.68, 2.23, 20.61], [6.34, 5.87, 20.7], [2.77, 0.8, 21.11], [1.57, 5.53, 21.02], [6.57, 0.67, 21.28], [0.25, 7.98, 21.37], [4.21, 4.55, 21.54], [3.2, 7.36, 22.19], [7.13, 4.32, 24.4], [0.98, 2.38, 23.02], [5.66, 6.5, 23.05], [4.72, 2.19, 22.9], [1.25, 6.84, 23.52], [2.89, 0.62, 23.44], [4.42, 7.55, 23.27], [1.05, 3.53, 24.2], [6.63, 0.75, 23.78], [4.62, 4.39, 23.9], [1.23, 9.08, 24.07], [2.24, 4.58, 23.94], [4.88, 9.08, 23.11], [3.56, 7.21, 24.63], [1.28, 2.73, 25.63], [0.63, 15.47, 6.64], [3.93, 12.01, 6.92], [2.77, 19.16, 7.07], [5.67, 14.14, 7.19], [6.58, 19.15, 7.3], [2.7, 14.11, 7.48], [0.91, 17.75, 7.56], [6.99, 14.91, 7.68], [3.11, 10.9, 7.78], [4.74, 17.87, 7.98], [6.19, 11.77, 7.96], [2.89, 16.33, 8.26], [1.83, 11.68, 8.38], [6.57, 16.27, 8.53], [0.35, 13.84, 8.59], [4.26, 10.45, 8.9], [3.22, 13.95, 9.76], [7.19, 10.56, 10.06], [0.99, 17.84, 10.06], [5.61, 12.68, 10.23], [4.7, 17.66, 10.32], [1.1, 12.64, 10.58], [2.81, 16.26, 10.71], [4.33, 13.41, 10.86], [0.56, 19.17, 10.93], [6.57, 16.3, 11.07], [4.9, 10.26, 11.2], [0.97, 14.93, 11.47], [1.84, 10.23, 11.56], [4.74, 14.76, 11.69], [3.47, 12.35, 11.76], [6.97, 18.6, 12.02], [0.53, 12.5, 12.95], [4.03, 18.74, 13.21], [2.76, 16.34, 13.28], [5.65, 11.17, 13.42], [6.55, 16.17, 13.5], [2.6, 11.18, 13.79], [0.94, 14.78, 13.9], [6.92, 11.94, 14.03], [3.17, 17.69, 14.12], [4.69, 14.84, 14.25], [6.35, 18.45, 14.37], [2.8, 13.45, 14.66], [1.89, 18.45, 14.74], [6.51, 13.29, 14.87], [0.28, 10.89, 14.94], [4.28, 17.13, 15.2], [3.22, 11.03, 16.14], [7.22, 17.27, 16.4], [0.99, 14.87, 16.47], [5.61, 9.71, 16.6], [4.7, 14.71, 16.69], [1.15, 9.71, 16.97], [2.82, 13.32, 17.09], [4.34, 10.48, 17.22], [0.58, 16.22, 17.31], [6.57, 13.38, 17.44], [4.91, 16.98, 17.55], [0.95, 11.99, 17.84], [1.86, 16.99, 17.92], [4.74, 11.83, 18.06], [3.47, 19.1, 18.13], [6.97, 15.67, 18.39], [0.53, 19.24, 19.32], [4.04, 15.81, 19.61], [2.8, 13.41, 19.66], [5.63, 17.96, 19.81], [6.58, 13.24, 19.87], [2.59, 17.89, 20.18], [0.98, 11.87, 20.27], [6.93, 18.69, 20.41], [3.19, 14.75, 20.52], [4.72, 11.94, 20.63], [6.37, 15.51, 20.75], [2.85, 10.47, 21.09], [1.9, 15.5, 21.11], [6.57, 10.43, 21.17], [0.27, 17.59, 21.28], [4.3, 14.19, 21.6], [3.19, 17.63, 22.56], [7.35, 14.33, 22.83], [1.18, 12.0, 22.79], [5.56, 16.33, 22.95], [4.81, 11.9, 23.06], [1.14, 16.51, 23.37], [2.98, 10.5, 23.46], [4.37, 17.17, 23.64], [0.69, 13.25, 23.74], [6.76, 10.4, 23.64], [5.13, 14.03, 23.97], [0.96, 18.77, 23.97], [1.95, 13.98, 24.46], [4.86, 18.62, 24.19], [3.57, 16.18, 24.7], [7.06, 12.56, 24.7], [1.55, 0.83, 49.34], [2.06, 2.48, 47.84], [6.74, 1.53, 47.97], [0.25, 17.04, 47.71], [4.2, 3.13, 47.58], [2.67, 18.51, 47.38], [5.75, 17.18, 46.3], [5.19, 0.03, 46.14], [1.14, 1.18, 45.92], [0.65, 3.43, 45.53], [3.6, 2.02, 44.64], [2.31, 17.55, 44.41], [6.05, 16.42, 44.08], [7.28, 19.01, 43.92], [4.37, 17.63, 42.98], [4.89, 0.48, 42.59], [1.48, 1.64, 42.57], [2.0, 16.77, 42.18], [6.56, 2.48, 41.24], [0.33, 17.99, 41.06], [4.06, 16.87, 40.73], [2.82, 0.13, 40.56], [5.74, 18.1, 39.62], [5.26, 0.95, 39.23], [1.11, 2.11, 39.21], [0.63, 17.23, 38.82], [3.55, 2.93, 37.88], [2.31, 18.47, 37.7], [6.05, 17.34, 37.38], [7.31, 0.59, 37.19], [4.37, 18.56, 36.26], [4.89, 1.42, 35.87], [1.48, 2.58, 35.85], [2.0, 17.71, 35.46], [6.56, 16.32, 34.52], [0.33, 18.93, 34.34], [4.06, 17.81, 34.01], [2.82, 1.07, 33.83], [5.74, 19.04, 32.89], [5.26, 1.89, 32.51], [1.11, 3.05, 32.48], [0.63, 18.17, 32.1], [3.52, 16.74, 31.1], [2.3, 0.02, 31.04], [6.05, 18.23, 30.75], [7.29, 1.53, 30.49], [4.38, 0.11, 29.65], [4.92, 2.39, 29.15], [1.44, 16.33, 28.99], [1.95, 18.54, 28.85], [6.43, 17.34, 27.96], [0.31, 0.42, 27.71], [3.87, 18.59, 27.49], [2.74, 1.87, 27.31], [5.62, 0.83, 27.46], [5.02, 2.17, 25.75], [1.55, 13.74, 49.34], [2.06, 15.39, 47.84], [6.74, 14.44, 47.97], [0.25, 10.59, 47.71], [4.2, 16.04, 47.58], [2.67, 12.06, 47.38], [5.75, 10.72, 46.3], [5.19, 12.94, 46.14], [1.14, 14.09, 45.92], [0.65, 16.34, 45.53], [3.6, 14.93, 44.64], [2.31, 11.09, 44.41], [6.05, 9.96, 44.08], [7.28, 12.55, 43.92], [4.37, 11.17, 42.98], [4.89, 13.39, 42.59], [1.48, 14.55, 42.57], [2.0, 10.32, 42.18], [6.56, 15.39, 41.24], [0.33, 11.54, 41.06], [4.06, 10.42, 40.73], [2.82, 13.04, 40.56], [5.74, 11.64, 39.62], [5.26, 13.86, 39.23], [1.11, 15.02, 39.21], [0.63, 10.78, 38.82], [3.55, 15.84, 37.88], [2.31, 12.01, 37.7], [6.05, 10.89, 37.38], [7.31, 13.5, 37.19], [4.37, 12.11, 36.26], [4.89, 14.33, 35.87], [1.48, 15.49, 35.85], [2.0, 11.25, 35.46], [6.56, 9.87, 34.52], [0.33, 12.47, 34.34], [4.06, 11.35, 34.01], [2.82, 13.97, 33.83], [5.74, 12.58, 32.89], [5.26, 14.8, 32.51], [1.11, 15.96, 32.48], [0.63, 11.72, 32.1], [3.52, 10.22, 31.09], [2.36, 12.89, 31.02], [5.93, 11.81, 30.63], [7.3, 14.4, 30.44], [4.25, 12.97, 29.27], [4.84, 15.22, 28.99], [1.5, 9.66, 28.75], [1.77, 11.85, 29.12], [6.41, 10.96, 27.9], [0.54, 13.21, 27.85], [4.27, 12.66, 26.88], [2.47, 14.97, 26.61], [6.03, 14.19, 27.18], [7.1, 15.78, 25.82], [1.55, 7.29, 49.34], [2.06, 8.93, 47.84], [6.74, 7.98, 47.97], [0.25, 4.13, 47.71], [4.2, 9.59, 47.58], [2.67, 5.6, 47.38], [5.75, 4.27, 46.3], [5.19, 6.49, 46.14], [1.14, 7.63, 45.92], [0.65, 9.89, 45.53], [3.6, 8.48, 44.64], [2.31, 4.64, 44.41], [6.05, 3.51, 44.08], [7.28, 6.1, 43.92], [4.37, 4.72, 42.98], [4.89, 6.94, 42.59], [1.48, 8.1, 42.57], [2.0, 3.86, 42.18], [6.56, 8.93, 41.24], [0.33, 5.08, 41.06], [4.06, 3.96, 40.73], [2.82, 6.58, 40.56], [5.74, 5.19, 39.62], [5.26, 7.41, 39.23], [1.11, 8.56, 39.21], [0.63, 4.33, 38.82], [3.55, 9.39, 37.88], [2.31, 5.56, 37.7], [6.05, 4.43, 37.38], [7.31, 7.04, 37.19], [4.37, 5.65, 36.26], [4.89, 7.87, 35.87], [1.48, 9.04, 35.85], [2.0, 4.8, 35.46], [6.56, 3.41, 34.52], [0.33, 6.02, 34.34], [4.06, 4.9, 34.01], [2.82, 7.52, 33.83], [5.74, 6.13, 32.89], [5.26, 8.34, 32.51], [1.11, 9.5, 32.48], [0.63, 5.26, 32.1], [3.58, 3.92, 31.16], [2.28, 6.48, 30.96], [6.14, 5.3, 30.75], [7.34, 7.98, 30.52], [4.99, 6.4, 29.16], [4.93, 8.69, 29.14], [1.43, 3.49, 29.1], [1.72, 5.75, 28.89], [6.99, 3.87, 27.0], [0.89, 6.38, 26.91], [4.61, 5.51, 27.14], [3.29, 7.97, 26.86], [6.28, 7.05, 26.82], [5.78, 9.08, 25.99]], "largest_force_eV_per_A": 0.021}, "notes_on_the_results": {"warnings": ["PrCuS₂'s bare levels, and so the dipole, are those of its partly filled plane, and may be far from a real surface's. So may the line-up, where the crystals hardly bond.", "The joined cell has rearranged, moving an atom of O in La₂SiO₅ by 2.0 Å and an atom of S in PrCuS₂ by 1.8 Å, and another search could end elsewhere."]}, "run_times": ["structure search with the learned potential PET-MAD and D3 (360 atoms): 1,721 s on 16 vCPUs (AMD EPYC).", "r²SCAN+rVV10 potentials and edges of a bulk crystal in our DFT code, 2 runs (16 to 32 atoms): 13 to 19 s each on 16 vCPUs (AMD EPYC, Intel Xeon).", "HSE06 band edges of a bulk crystal in our DFT code (32 atoms): 12 s on 60 vCPUs (AMD EPYC).", "HSE06 band edges of a bulk crystal in our DFT code (16 atoms): 38 s on 16 vCPUs (Intel Xeon).", "r²SCAN+rVV10 relaxation of a slab in our DFT code (360 atoms): 1,506 s on 60 vCPUs (Intel Xeon).", "r²SCAN+rVV10 single point of a slab in our DFT code (360 atoms): 666 s on 60 vCPUs (Intel Xeon).", "r²SCAN+rVV10 relaxation of a slab in our DFT code, 2 runs (168 to 192 atoms): 230 to 593 s each on 16 vCPUs (AMD EPYC).", "r²SCAN+rVV10 single point of a slab in our DFT code, 2 runs (168 to 192 atoms): 269 to 341 s each on 16 vCPUs (AMD EPYC)."]}